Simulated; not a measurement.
{"property": "local vibrational modes of a defect", "host": "Hf₀.₅Zr₀.₅O₂ in hafnia's polar orthorhombic form, with Hf and Zr in alternate (001) planes", "formula": "HfZrO4", "defect": "C on a site of O paired with Y on a site of Zr", "symbol": "C_O–Y_Zr", "charge": "-1", "space_group_of_the_host": "Pc", "series": ["Local modes of C on a site of O paired with another defect, in Hf₀.₅Zr₀.₅O₂ in hafnia's polar orthorhombic form, with Hf and Zr in alternate (001) planes", "Local modes of C_O–Y_Zr in Hf₀.₅Zr₀.₅O₂ in hafnia's polar orthorhombic form, with Hf and Zr in alternate (001) planes, by charge", "Local modes of C_O–Y_Zr(-1) across hosts"], "method": "Every value is calculated by DFT, and not measured, in the plane-wave PAW program VASP 6.6.1, and is in the meta-GGA r²SCAN unless it's under another method's name. The cell has 96 sites, on the lattice of r²SCAN in our DFT code, with one mean-value k-point, a cutoff of 500 eV and the PAW files C_GW_new, Hf_sv_GW, O_GW_new, Y_sv and Zr_sv_GW. Its charge has a uniform background, and its forces no correction for that. Each run began with a rough one in PBEsol, from neutral atoms, whose mismatch in charge can set off a BRMIX warning there. The form and spin that it starts from were the lowest at this charge in HSE06, in a search of many sites, shapes and spins in our DFT code, on an earlier build, in which this charge is stable for some Fermi levels. That leaves out states whose carrier spreads into the host's bands. Such a search misses a lower form in about 4% of cases. r²SCAN relaxed that start, and moved the light atom (C#1) by ±0.02 Å along three axes. The other force constants began as the perfect supercell's in r²SCAN, with guessed springs for new bonds. Those that a local mode needs were then calculated, by further moves along it, until at least 95% of it lay along calculated moves. That analysis is by our own code. To compare methods, the screened hybrid HSE06 and the GGAs PBEsol and RPBE were each set to relax the defect in that cell, and to move it there along the highest of those modes, up to three (only the highest of a degenerate set), allowing for a small change in their shape. All keep that one lattice. Each method's own would change its values. There is no dispersion term, spin–orbit coupling, temperature or zero-point expansion of the lattice.", "lab_check": "For modes of heavier atoms, r²SCAN passed a check against 45 measured lines in semiconductors, with none in an oxide. It found no mode for one. Its harmonic values of the rest were 2.0% off on average and 9% at worst, and its changes between defects in one host were 8% off, with the right sign in 269 of the 270 that were over 3%. HSE06 was about 2% off, and PBEsol and RPBE 3 to 4% too low. Over both H and heavier atoms, 45 isotope shifts were 4.6% off. Most of the measured lines were read in abstracts, reviews and tables, and no mode in a gap of the host's bands was among them.", "known_error": "In 95 defects in oxides, nitrides and other crystals with wide gaps, a cell of about twice this size changed local modes by 0.5% on average and 2.6% at most, but for one that relaxed otherwise. A 2×2×2 k-mesh changed those of about 120 defects by 0.2% on average and 3% at most. Harder PAW files at 950 eV changed 115 defects' modes by 0.5% on average and 7% at most. Moving every atom changed three defects' by at most 0.2%. A mode near a band's edge can count as local in one cell and not in another, and one can be missed if it's weakly localised, above all in a gap, or if it lies mostly on a displaced neighbour. Under 1,000 cm⁻¹ HSE06's values, which come from its forces, are now and then rough. ", "definitions": "A local mode here lies outside the perfect crystal's phonon bands (over 1% above their top, or in a gap and 2.5% clear of them), and has at least 30% of its kinetic energy on the light atoms and their neighbours. The defect's other atoms may have modes of their own, which are given apart, and only where they were calculated and lie over 2% above the bands. The point group is that of the atoms within about 3 Å of the defect, to 0.05 Å. Modes that it makes degenerate are given as one, at their mean, since the cell's shape and its k-points can split them, and can lower the point group too. Wavenumbers are harmonic unless they're called anharmonic, and are for each element's commonest isotope. Whether a mode shows in infrared absorption or Raman scattering isn't calculated. A light atom's force constants and own wavenumbers are with every other atom held, along its three principal axes, and aren't lines of a spectrum. Its quartiles are those of the wavenumbers among which its kinetic energy along that axis is shared once all atoms move. Inside the host's bands these are rough, since they rest mostly on the perfect crystal's force constants, and are no sharp lines. A small v is a vacancy.", "notes": ["In the search this charge was stable over less than 0.15 eV of Fermi levels in HSE06 and not stable in r²SCAN, so it may not occur in equilibrium."], "structure_in_r²SCAN": {"shape": "One C lies 0.63 Å from a 4-fold site of O, with 1 O at 1.59 Å, 2 Hf at 2.11 to 2.32 Å, 1 Zr at 2.12 Å and 1 Y at 2.44 Å. One Y lies on a 7-fold site of Zr, with 7 O at 2.20 to 2.95 Å and 1 C at 2.44 Å. Those two atoms are 2.44 Å apart.", "point_group": "C1", "atoms_Å": {"C#1": "0.000 0.000 0.000", "O#2": "0.514 1.418 0.490", "Hf#3": "-1.475 0.848 1.254", "Zr#4": "1.172 0.769 -1.585", "Hf#5": "1.420 -1.470 1.089", "Y#6": "-1.447 -1.483 -1.282"}, "largest_force_left_eV/Å": 0.006}, "electrons_in_r²SCAN": {"net_spin_μB": 0, "least_gap_within_one_spin_at_the_k_point_eV": 2.67, "energies_of_other_net_spins_above_it_unrelaxed_eV": {"2 μB": 2.46}}, "top_of_the_host's_phonon_bands_in_r²SCAN": "784 cm⁻¹, from the force constants of a perfect cell of 144 sites. Those lack the long-range field of the longest longitudinal optical waves, which may lie higher, or in a gap. Without that field a gap among the optical bands can also close, and a mode in it then isn't listed.", "local_modes": [{"r²SCAN_wavenumber_cm⁻¹": 850, "degeneracy": 1, "lies": "8% above the host's phonon bands", "motion": "C#1 moves to and fro between Hf#3 and Zr#4, lengthening one distance as it shortens the other: an asymmetric stretch.", "shares_of_its_kinetic_energy": {"C#1": 0.84}, "moves_for_a_longest_of_1": {"C#1": "-0.68 0.03 0.73", "Zr#4": "0.03 0.01 -0.05"}, "changes_of_bonds_with_those_moves": {"C#1–Hf#3": -0.95, "C#1–Zr#4": 0.97}, "isotopes_in_r²SCAN": [{"change": "¹³C in place of ¹²C at C#1", "wavenumber_cm⁻¹": 822, "shift_cm⁻¹": -27.6}], "by_method_cm⁻¹": {"r²SCAN": 850, "HSE06": 854, "PBEsol": 828, "RPBE": 837}, "methods'_range_as_%_of_their_mean": 3.2}], "light_atoms_in_r²SCAN": [{"atom": "C#1", "neighbours_Å": {"O#2": 1.586, "Hf#3": 2.114, "Zr#4": 2.116, "Hf#5": 2.316, "Y#6": 2.436}, "principal_axes": [{"axis": "-0.69 0.05 0.73", "force_constant_eV/Å²": 28.7, "own_wavenumber_cm⁻¹": 807, "quartiles_cm⁻¹": [850, 850, 850]}, {"axis": "0.35 0.89 0.28", "force_constant_eV/Å²": 15.1, "own_wavenumber_cm⁻¹": 586, "quartiles_cm⁻¹": [400, 670, 710]}, {"axis": "-0.64 0.45 -0.63", "force_constant_eV/Å²": 12.6, "own_wavenumber_cm⁻¹": 535, "quartiles_cm⁻¹": [480, 550, 580]}]}], "bonds_by_method_Å": {"C#1–O#2": {"r²SCAN": 1.586, "HSE06": 1.562, "PBEsol": 1.556, "RPBE": 1.586}}, "host_crystal": {"primitive_cell_Å": ["0.0000 5.0511 0.0000", "-0.0077 0.0000 5.0781", "5.2654 0.0000 -0.0080"], "supercell_matrices": {"96 sites": [[0, 0, 2], [1, 2, 0], [-2, 0, 1]]}}, "run_times": ["r²SCAN relaxation, force constants and local modes, in VASP, in the small cell (96 atoms): 4,000 s on 16 vCPUs (AMD EPYC).", "HSE06 relaxation and displacements, in VASP, in the small cell (96 atoms): 7,193 s on 32 vCPUs (AMD EPYC).", "PBEsol relaxation and displacements, in VASP, in the small cell (96 atoms): 893 s on 16 vCPUs (AMD EPYC).", "RPBE relaxation and displacements, in VASP, in the small cell (96 atoms): 1,145 s on 16 vCPUs (AMD EPYC).", "r²SCAN single point at another spin, in VASP, in the small cell (96 atoms): 382 s on 16 vCPUs (AMD EPYC)."]}